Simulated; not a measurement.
{"formula": "Sr5Sn2As", "space_group": "I4/mcm", "property": "orbital make-up of the electronic states", "method": {"name": "r²SCAN, with Löwdin's projections of the states", "program": "our DFT code", "known_error": "In our tests on 61 crystals, our DFT code and VASP agreed within 0.05 eV on a centre and 1 point on a share nine times in ten, but another choice of orbitals often changes a share by 10 to 60% of itself, and typically moves a centre by 0.1 eV, or by 0.3 for an early metal's d and 0.7 for a metal's p."}, "notes": ["Our DFT code projects the states on free atoms' orbitals, made orthogonal by Löwdin's method, and our own script averages over energy, so counts and shares are approximate.", "A shell's centre is the mean energy of the middle 80% of its filled states, over all its element's atoms, and its marks are the means around their 10% and 90% points. Its count includes its share of the bonds, so a formally empty shell has one too.", "Energies are from the valence-band top, and states are counted down to −17 eV. A shell may have gaps between its marks, so its centre is a mean and needn't be a level. Weight in a distant band can pull a mark far out, and the centre too.", "The shares of the highest filled and the lowest empty state are means over any states that are degenerate with them. Those within 0.3 eV can differ, since a flatter band nearby can outweigh that state.", "The rest of the states lies in shells that aren't named, such as most elements' outer s, or in no orbital, as between the atoms. Most metals' empty p shells aren't projected on, so their neighbours' counts and shares take in part of that weight.", "The empty d shell of Sr is projected on for the shares, and not for the counts.", "The d shell of Sr is wide enough to take in part of the neighbours' states, so its weight in the filled states can be too high.", "These states are calculated without spin–orbit coupling, which would split Sn 5p.", "The remaining notes are on the crystal's structure and ground state.", "r²SCAN can choose the wrong magnetic order, or give one to a crystal that really has none."], "values": {"filled_shells": {"Sn 5s": {"electrons_per_atom": 1.6, "centre_eV": -6.8, "lower_mark_eV": -7.9, "upper_mark_eV": -4.7}, "Sn 5p": {"electrons_per_atom": 4.1, "centre_eV": -1.33, "lower_mark_eV": -3.0, "upper_mark_eV": -0.4}, "As 4s": {"electrons_per_atom": 1.9, "centre_eV": -9.87, "lower_mark_eV": -9.9, "upper_mark_eV": -9.6}, "As 4p": {"electrons_per_atom": 4.9, "centre_eV": -1.84, "lower_mark_eV": -2.6, "upper_mark_eV": -1.0}}, "shares_within_0.3_eV_of_the_valence_band_top_percent": {"Sr 4d": 47, "Sn 5p": 35, "As 4p": 5, "Sn 5s": 1, "the rest": 12}, "shares_within_0.3_eV_of_the_conduction_band_bottom_percent": {"Sr 4d": 65, "Sn 5p": 6, "As 4p": 2, "Sn 5s": 1, "As 4s": 1, "the rest": 25}, "shares_of_the_highest_filled_state_percent": {"Sr 4d": 61, "As 4p": 12, "Sn 5p": 8, "Sn 5s": 2, "the rest": 17}, "shares_of_the_lowest_empty_state_percent": {"Sr 4d": 43, "Sn 5p": 8, "As 4p": 5, "Sn 5s": 3, "As 4s": 2, "the rest": 38}}, "structure": {"cell": {"a": 8.507, "c": 15.674}, "sites": [["Sr", "4c", 0, 0, 0], ["Sr", "16l", 0.1722, 0.6722, 0.1478], ["Sn", "8h", 0.3779, 0.8779, 0], ["As", "4a", 0, 0, 0.25]], "relaxed_in": "r²SCAN", "starting_structure": "a guess, made by putting other elements into a known structure and scaling its cell"}, "ground_state": {"method": "r²SCAN", "program": "our DFT code", "energy_above_hull_meV_per_atom": 78, "magnetic_order": "antiferromagnetic"}, "notes_on_the_results": {"notes": ["The remaining notes are on the crystal's structure and ground state.", "Each spin is spread over several atoms or lies between them. The spin density's absolute value adds up to 0.90 μB per formula unit, and the moments within atomic spheres, without their signs, to 0.21. The state that counts as parallel spins has a net moment of 0.95 μB per formula unit."]}, "run_times": {"this_property": ["Our DFT code, r²SCAN single point with density of states, 2 runs (32 atoms, 48 k-points, 196-point k-mesh for the density of states, spin-polarised): 3.2 to 5.0 min each on 16 vCPUs (Intel Xeon).", "Of these, the runs added for the analysis of the shells (methods run: r²SCAN) used 51 vCPU-minutes.", "A calculation may also rest on runs that weren't added for it."]}}